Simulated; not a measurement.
{"material": "Pbam PbZrO₃(011) on P-3m1 BaMg₂Sb₂(10-11)", "family": "junctions of semiconductors and insulators", "design": {"substrate": "BaMg2Sb2", "film": "PbZrO3", "fit": 1}, "method": "One abrupt interface between two stoichiometric slabs in vacuum, at 0 K, with the film strained to the substrate. Indices are on the axes of each space group's standard setting. Each crystal was relaxed beforehand in r²SCAN+rVV10 in VASP. The learned potential PET-MAD ranked its faces and endings, and with D3 chose the arrangement, and but for magnetic metals and some other magnets set the film's thinning and inner displacements and each slab's far face, which DFT holds as they are. r²SCAN+rVV10 in our DFT code (PAW, 480 eV, dipole correction) relaxed up to 6 Å on each side of the interface, and the same atoms of each slab alone, for up to three pairs of endings. The values are those of the pair with the highest work of separation less the cost of its two cuts, which is the potential's less what the bare slabs gain in DFT. Band edges are those of the unstrained bulk crystals in HSE06, plus any spin–orbit shift from r²SCAN in VASP, lined up by the atoms' potentials in each slab's middle, and followed to the interface along any field there.", "check_against_measurements": {"summary": "The valence offsets were compared with published measurements on 103 pairs, whatever face was measured, and the conduction offsets on 40, many of them derived from measured gaps. They were 0.91 and 0.93 eV off (root mean square). Half of the valence offsets were within 0.38 eV, but 19 missed by over 1 eV, and the worst by 3.9 eV. Sorted afterwards, those with a face that is said to be made neutral by a partly filled plane, or with a warning of a field, did no better than predicting no change, and those with a gap of over 6 eV were about 1.2 eV off. The work and the dipole are unchecked. About a fifth of the library was added after this comparison: most of its magnets, ordered alloys and semimetals, every crystal of over 24 atoms, and those with Pr, Nd or a noble gas.", "properties": {"valence offset": {"bar": "missed, with a mean error in a change of 0.92 eV, against a bar of 0.35 and 1.76 for predicting no change", "least_change_taken_as_resolved": "0.95 eV"}, "conduction offset": {"bar": "missed, with a mean error in a change of 0.70 eV, against a bar of 0.35 and 1.42 for predicting no change", "least_change_taken_as_resolved": "0.95 eV"}}}, "warnings": ["Only those faces of PbZrO₃ that have small cells were tried, so it may have one of lower energy.", "Nothing tests how far the two crystals would react in time, or whether this interface could be grown. Other faces, endings or oxygen contents can give very different values."], "caution": "Some of these results are doubtful; see the notes after them.", "substrate": {"formula": "BaMg2Sb2", "space_group": "P-3m1", "lattice_lengths_A": [4.776, 4.776, 8.149], "face": "(10-11)", "cells_in_the_ending": 1, "outer_planes_before_relaxing": "Mg, BaSb at 1.0 Å, Sb at 1.3 Å, Mg at 2.1 Å", "on_the_relaxed_bare_face": "each element's outermost atom lies at a depth of 0.0 Å for Mg, 0.3 Å for Sb and 0.6 Å for Ba", "hse06_gap_eV": 1.17, "r2scan_rvv10_gap_without_spin_orbit_coupling_eV": 1.16, "spin_orbit_coupling_included": true, "bare_ionisation_energy_eV": 3.87, "bare_electron_affinity_eV": 2.7}, "film": {"formula": "PbZrO3", "space_group": "Pbam", "lattice_lengths_A": [5.88, 11.804, 8.193], "face": "(011)", "cells_in_the_ending": 1, "outer_planes_before_relaxing": "O, O at 0.4 Å, Pb₂Zr₂O at 1.1 Å, O at 1.4 Å (the cut goes through a plane of O₂, and leaves it partly filled, with O)", "on_the_relaxed_bare_face": "each element's outermost atom lies at a depth of 0.0 Å for O, 0.7 Å for Pb and 1.5 Å for Zr", "note": "The lattice lengths are the unstrained crystal's, and the bare levels the strained film's.", "hse06_gap_eV": 3.53, "r2scan_rvv10_gap_without_spin_orbit_coupling_eV": 3.12, "spin_orbit_coupling_included": true, "bare_ionisation_energy_eV": 6.7, "bare_electron_affinity_eV": 3.17}, "fit": "2 cells of PbZrO₃(011) on 4 of BaMg₂Sb₂(10-11), with [100] along [01-1-1], in 174.6 Å² and 360 atoms; the film is strained by +4.7% and −1.3% in the plane and −1.3% along its normal", "values": {"valence_offset_eV": -2.5, "conduction_offset_eV": -0.14, "work_of_separation_J_per_m2": 1.05, "shortest_distance_across_A": 1.92, "interface_dipole_eV": 0.33, "alignment": "between types I and II, as the two conduction edges are nearly level"}, "standard_errors": {}, "definitions": {"valence_offset_eV": "The film's valence edge less the substrate's.", "conduction_offset_eV": "The film's conduction edge less the substrate's.", "work_of_separation_J_per_m2": "The energy to part the interface into two relaxed slabs, with the film still strained.", "shortest_distance_across_A": "The shortest distance between an atom of the substrate and one of the film.", "interface_dipole_eV": "How far joining raises the film's levels against the substrate's, from where a common vacuum level puts them."}, "search": ["the learned potential PET-MAD, with D3's dispersion, relaxed 32 placings, and has a work of separation of 1.05 J/m² for this one", "BaMg₂Sb₂ ends, before relaxing and in one cell of its face, in Mg, BaSb at 1.0 Å, Sb at 1.3 Å, Mg at 2.1 Å", "PbZrO₃ ends, before relaxing and in one cell of its face, in O, O at 0.4 Å, Pb₂Zr₂O at 1.1 Å, O at 1.4 Å (the cut goes through a plane of O₂, and leaves it partly filled, with O)"], "other_endings": [], "bonding": "shortest distance across 1.92 Å (O–Mg, the film's atom first); contacts within 1.17 times their covalent radii and 0.7 Å of both atoms' shortest: O–Mg 3.4 per nm² at 1.92–2.11 Å, O–Ba 2.9 per nm² at 2.47–2.94 Å, Pb–Sb 2.3 per nm² at 3.02–3.13 Å, Zr–Sb 1.7 per nm² at 3.21–3.47 Å", "structure": {"cell_A": [[-7.164, 9.139, 0.0], [-11.94, -9.139, 0.0], [0.0, 0.0, 56.0]], "symbols": "Mg Sb Ba Sb Mg Mg Sb Ba Sb Mg Mg Sb Ba Sb Mg Mg Sb Ba Sb Mg Mg Sb Ba Sb Mg Mg Sb Ba Sb Mg Mg Sb Ba Sb Mg Mg Sb Ba Sb Mg Mg Sb Ba Sb Mg Mg Sb Ba Sb Mg Mg Sb Ba Sb Mg Mg Sb Ba Sb Mg Mg Sb Ba Sb Mg Mg Sb Ba Sb Mg Mg Sb Ba Sb Mg Mg Sb Ba Sb Mg Mg Sb Ba Sb Mg Mg Sb Ba Sb Mg Mg Sb Ba Sb Mg Mg Sb Ba Sb Mg Mg Sb Ba Sb Mg Mg Sb Ba Sb Mg Mg Sb Ba Sb Mg Mg Sb Ba Sb Mg O O O Pb Zr Zr Pb O O O O O O Pb Zr Zr Pb O O O O O O Pb Zr Zr Pb O O O O O O Pb Zr Zr Pb O O O O O O Pb Zr Zr Pb O O O O O O Pb Zr Zr Pb O O O O O O Pb Zr Zr Pb O O O O O O Pb Zr Zr Pb O O O O O O Pb Zr Zr Pb O O O O O O Pb Zr Zr Pb O O O O O O Pb Zr Zr Pb O O O O O O Pb Zr Zr Pb O O O O O O Pb Zr Zr Pb O O O O O O Pb Zr Zr Pb O O O O O O Pb Zr Zr Pb O O O O O O Pb Zr Zr Pb O O O O O O Pb Zr Zr Pb O O O O O O Pb Zr Zr Pb O O O O O O Pb Zr Zr Pb O O O O O O Pb Zr Zr Pb O O O O O O Pb Zr Zr Pb O O O O O O Pb Zr Zr Pb O O O O O O Pb Zr Zr Pb O O O O O O Pb Zr Zr Pb O O O", "substrate_atoms": 120, "positions_from_the_learned_potential_A": [[-11.94, 4.94, 7.28], [-7.16, -2.79, 7.64], [-4.77, -0.2, 7.86], [-11.94, 2.32, 8.12], [-7.16, -5.47, 9.02], [-7.16, -2.36, 10.51], [-4.78, -0.93, 11.32], [-11.94, 1.65, 11.58], [-7.16, -4.91, 11.82], [-4.78, -3.51, 12.66], [-4.78, -0.46, 14.2], [-11.94, 0.95, 15.03], [-14.33, 3.52, 15.27], [-4.78, -3.04, 15.51], [-7.16, -1.63, 16.34], [-11.94, 1.41, 17.89], [-14.33, 2.82, 18.72], [-11.94, 5.39, 18.96], [-7.16, -1.17, 19.2], [-14.33, 0.24, 20.03], [-14.33, 3.29, 21.58], [-11.94, 4.69, 22.41], [-7.2, -1.85, 22.62], [-14.33, 0.72, 22.79], [-11.94, 2.11, 23.68], [-12.0, 5.1, 25.31], [-7.26, -2.57, 25.95], [-14.27, -0.2, 26.06], [-12.16, 2.56, 26.54], [-7.2, -4.77, 27.83], [-7.16, 4.94, 7.28], [-9.55, 6.35, 7.64], [-7.16, 8.93, 7.86], [-7.16, 2.32, 8.12], [-9.55, 3.67, 9.02], [-9.55, 6.78, 10.51], [-7.16, 8.21, 11.32], [-7.16, 1.65, 11.58], [-9.55, 4.23, 11.82], [-7.16, 5.63, 12.66], [-7.16, 8.68, 14.2], [-7.16, 0.95, 15.03], [-9.55, 3.52, 15.27], [-7.16, 6.1, 15.51], [-2.39, -1.63, 16.34], [-7.16, 1.41, 17.89], [-9.55, 2.82, 18.72], [-7.16, 5.39, 18.96], [-2.39, -1.17, 19.2], [-9.55, 0.24, 20.03], [-9.55, 3.29, 21.58], [-7.16, 4.69, 22.41], [-9.52, 7.23, 22.72], [-9.56, 0.72, 22.93], [-7.14, 2.05, 23.78], [-7.08, 4.99, 25.28], [-9.44, 6.39, 26.26], [-9.89, -0.02, 27.14], [-6.92, 2.37, 26.65], [-9.44, 3.6, 26.92], [-14.33, -4.2, 7.28], [-16.71, -2.79, 7.64], [-14.33, -0.2, 7.86], [-2.39, 2.32, 8.12], [-4.77, 3.67, 9.02], [-16.71, -2.36, 10.51], [-14.33, -0.93, 11.32], [-2.39, 1.65, 11.58], [-4.78, 4.23, 11.82], [-14.33, -3.51, 12.66], [-14.33, -0.46, 14.2], [-2.39, 0.95, 15.03], [-4.78, 3.52, 15.27], [-14.33, -3.04, 15.51], [-16.72, -1.63, 16.34], [-2.39, 1.41, 17.89], [-4.78, 2.82, 18.72], [-14.33, -3.74, 18.96], [-16.72, -1.17, 19.2], [-4.78, 0.24, 20.03], [-4.78, 3.29, 21.58], [-14.33, -4.45, 22.41], [-16.75, -1.85, 22.59], [-4.78, 0.7, 22.77], [-2.43, 2.12, 23.66], [-14.45, -3.99, 25.29], [-16.85, -2.49, 25.88], [-4.68, -0.24, 26.03], [-2.69, 2.58, 26.49], [-4.91, 4.38, 27.78], [-9.55, -4.2, 7.28], [-11.94, -2.79, 7.64], [-9.55, -0.2, 7.86], [-9.55, -6.82, 8.12], [-11.94, -5.47, 9.02], [-11.94, -2.36, 10.51], [-9.55, -0.93, 11.32], [-16.72, 1.65, 11.58], [-11.94, -4.91, 11.82], [-9.55, -3.51, 12.66], [-9.55, -0.46, 14.2], [-16.72, 0.95, 15.03], [-11.94, -5.62, 15.27], [-9.55, -3.04, 15.51], [-11.94, -1.63, 16.34], [-16.72, 1.41, 17.89], [-11.94, -6.32, 18.72], [-9.55, -3.74, 18.96], [-11.94, -1.17, 19.2], [-11.94, -8.9, 20.03], [-11.94, -5.85, 21.58], [-9.55, -4.45, 22.41], [-11.9, -1.89, 22.73], [-11.96, -8.42, 22.93], [-9.55, -7.07, 23.79], [-9.53, -4.1, 25.29], [-11.89, -2.72, 26.2], [-0.23, 0.11, 26.66], [-9.39, -6.71, 26.69], [-11.94, -5.43, 26.88], [-10.19, -6.78, 48.72], [-4.7, -1.14, 48.41], [-7.75, 6.48, 47.36], [-8.51, -5.46, 48.01], [-5.45, -2.42, 47.14], [-11.26, -7.05, 47.15], [-3.0, 0.15, 48.02], [-14.17, 2.28, 47.12], [-12.51, 4.76, 47.1], [-7.32, -2.17, 46.62], [-18.62, 0.26, 46.47], [-13.1, -6.4, 46.75], [-9.97, -5.91, 46.06], [-9.41, 5.57, 45.89], [-12.67, 3.07, 45.95], [-6.64, 7.47, 45.93], [-15.22, 0.75, 45.66], [-4.12, -1.98, 45.69], [-2.85, 0.82, 45.22], [-8.55, 7.4, 44.86], [-7.24, -5.38, 44.71], [-13.08, 1.21, 44.73], [-11.63, 4.1, 44.31], [-12.59, -7.58, 44.06], [-9.21, -5.43, 44.11], [-3.27, -0.84, 44.15], [-6.16, -3.43, 44.02], [-17.67, -1.2, 43.98], [-11.26, -5.27, 43.5], [-16.44, 1.71, 43.54], [-5.08, -0.34, 43.3], [-10.37, 6.55, 42.91], [-1.95, -0.01, 42.7], [-13.36, 2.02, 42.48], [-16.63, -0.05, 42.5], [-10.57, 4.42, 42.49], [-7.87, 6.96, 42.51], [-8.62, -4.63, 42.28], [-5.49, -4.17, 41.93], [-11.06, 2.54, 41.81], [-12.79, -6.56, 41.5], [-18.36, 0.15, 41.38], [-15.23, 0.6, 41.03], [-4.05, -1.85, 40.81], [-1.34, 0.69, 40.82], [-7.22, -3.98, 40.82], [-10.5, -6.06, 40.83], [-9.96, 5.13, 40.62], [-8.77, 7.73, 40.31], [-3.27, 0.96, 40.13], [-14.46, 3.37, 39.84], [-8.97, -3.39, 39.69], [-6.14, -2.87, 39.39], [-17.76, -0.66, 39.19], [-8.64, 5.91, 39.18], [-14.69, 1.44, 39.17], [-11.49, 3.41, 39.15], [-12.31, -8.15, 38.96], [-11.08, -5.26, 38.62], [-16.63, 1.45, 38.46], [-3.33, -2.5, 38.21], [-8.89, 4.2, 38.05], [-7.67, 7.1, 37.71], [-8.49, -4.48, 37.53], [-5.28, -2.5, 37.5], [-11.34, -6.96, 37.5], [-2.22, -0.4, 37.49], [-13.83, 1.81, 37.29], [-7.41, -2.24, 36.98], [-12.66, 4.71, 36.84], [-13.12, -6.59, 36.54], [-18.36, 0.35, 36.37], [-10.01, -6.18, 36.05], [-9.47, 4.99, 35.84], [-12.75, 2.92, 35.86], [-6.69, 7.4, 35.85], [-15.93, 0.8, 35.87], [-4.74, -1.66, 35.64], [-1.6, -1.2, 35.29], [-7.18, 5.51, 35.17], [-8.91, -3.59, 34.86], [-14.48, 3.12, 34.74], [-11.34, 3.57, 34.39], [-12.1, -8.02, 34.17], [-9.4, -5.48, 34.18], [-3.34, -1.01, 34.18], [-6.62, -3.09, 34.19], [-17.99, -1.1, 33.98], [-16.85, 1.53, 33.7], [-11.31, -5.1, 33.55], [-10.71, 6.4, 33.17], [-5.14, -0.35, 33.11], [-2.39, 0.11, 32.67], [-13.82, 2.34, 32.65], [-16.77, -0.2, 32.46], [-10.71, 4.38, 32.58], [-7.58, 6.39, 32.64], [-8.38, -5.17, 32.36], [-7.16, -2.25, 31.89], [-12.76, 4.38, 31.86], [-18.64, 0.27, 31.68], [-16.7, -2.01, 31.47], [-15.67, 0.82, 30.98], [-4.25, -1.76, 30.97], [-1.37, 0.47, 30.77], [-7.43, -4.06, 30.9], [-10.77, -6.77, 29.94], [-10.2, 5.37, 30.73], [-3.35, 1.25, 30.31], [-1.98, -1.35, 30.07], [-9.22, -3.57, 29.89], [-14.57, 3.36, 29.56], [-6.24, -3.47, 29.25], [-16.79, -1.34, 28.71], [-8.76, 5.91, 29.33], [-14.52, 1.33, 29.48], [-11.65, 3.62, 29.48], [-12.41, -8.06, 29.07], [-14.75, -0.4, 28.5], [-9.25, 4.02, 28.79], [-13.77, -2.21, 48.72], [-8.28, 3.43, 48.41], [-4.17, 1.91, 47.36], [-12.09, -0.9, 48.01], [-9.03, 2.15, 47.14], [-14.84, -2.48, 47.15], [-6.58, 4.72, 48.02], [-10.59, -2.29, 47.12], [-8.93, 0.19, 47.1], [-10.9, 2.4, 46.62], [-15.04, -4.31, 46.47], [-16.68, -1.84, 46.75], [-13.55, -1.34, 46.06], [-5.83, 1.0, 45.89], [-9.09, -1.5, 45.95], [-3.05, 2.91, 45.93], [-11.64, -3.82, 45.66], [-7.7, 2.59, 45.69], [-6.43, 5.39, 45.22], [-4.97, 2.83, 44.86], [-10.82, -0.81, 44.71], [-9.5, -3.36, 44.73], [-8.05, -0.47, 44.31], [-16.17, -3.01, 44.06], [-12.79, -0.86, 44.11], [-6.85, 3.73, 44.15], [-9.74, 1.14, 44.02], [-14.09, -5.77, 43.98], [-14.84, -0.7, 43.5], [-12.86, -2.86, 43.54], [-8.67, 4.23, 43.3], [-6.79, 1.98, 42.91], [-5.53, 4.56, 42.7], [-9.77, -2.55, 42.48], [-13.05, -4.62, 42.5], [-6.99, -0.15, 42.49], [-4.29, 2.39, 42.51], [-12.2, -0.06, 42.28], [-9.07, 0.4, 41.93], [-7.48, -2.03, 41.81], [-16.37, -1.99, 41.5], [-14.78, -4.42, 41.38], [-11.64, -3.97, 41.03], [-7.63, 2.72, 40.81], [-4.92, 5.26, 40.82], [-10.8, 0.59, 40.82], [-14.08, -1.49, 40.83], [-6.38, 0.56, 40.62], [-5.19, 3.16, 40.31], [-6.85, 5.53, 40.13], [-10.87, -1.2, 39.84], [-12.56, 1.18, 39.69], [-9.72, 1.7, 39.39], [-14.18, -5.23, 39.19], [-5.05, 1.34, 39.18], [-11.1, -3.13, 39.17], [-7.91, -1.16, 39.15], [-15.89, -3.58, 38.96], [-14.66, -0.69, 38.62], [-13.05, -3.12, 38.46], [-6.91, 2.07, 38.21], [-5.3, -0.37, 38.05], [-4.08, 2.53, 37.71], [-12.07, 0.09, 37.53], [-8.87, 2.07, 37.5], [-14.92, -2.39, 37.5], [-5.8, 4.17, 37.49], [-10.24, -2.76, 37.29], [-10.99, 2.33, 36.98], [-9.08, 0.14, 36.84], [-16.7, -2.02, 36.54], [-14.78, -4.22, 36.37], [-13.59, -1.61, 36.05], [-5.89, 0.42, 35.84], [-9.17, -1.65, 35.86], [-3.11, 2.83, 35.85], [-12.35, -3.77, 35.87], [-8.32, 2.91, 35.64], [-5.19, 3.37, 35.29], [-3.6, 0.94, 35.17], [-12.49, 0.98, 34.86], [-10.9, -1.45, 34.74], [-7.76, -1.0, 34.39], [-15.69, -3.45, 34.17], [-12.98, -0.91, 34.18], [-6.92, 3.56, 34.18], [-10.2, 1.48, 34.19], [-14.36, -5.68, 33.98], [-13.31, -2.99, 33.62], [-14.85, -0.64, 33.37], [-7.06, 1.74, 33.31], [-8.73, 4.3, 33.17], [-5.94, 4.66, 32.66], [-10.2, -2.25, 32.65], [-13.06, -4.85, 32.56], [-7.19, -0.15, 32.53], [-4.09, 1.78, 32.69], [-12.02, -0.7, 32.31], [-10.55, 2.42, 31.8], [-9.21, -0.14, 31.95], [-14.99, -4.25, 31.64], [-12.98, -6.5, 31.35], [-12.19, -3.53, 31.04], [-8.34, 2.62, 30.43], [-4.97, 5.15, 30.85], [-10.88, 0.41, 30.76], [-13.99, -1.88, 31.16], [-6.41, 0.73, 30.72], [-7.01, 5.66, 30.14], [-5.17, 3.42, 29.64], [-12.7, 1.21, 30.18], [-11.04, -1.21, 29.52], [-9.74, 1.25, 29.35], [-14.1, -5.54, 29.42], [-5.11, 1.37, 29.39], [-11.07, -3.22, 29.38], [-7.09, -1.46, 28.74], [-16.05, -3.39, 29.07], [-11.86, -5.04, 28.79], [-5.1, -0.41, 28.46]], "relaxed_positions_A": [[-11.94, 4.94, 7.28], [-7.16, -2.79, 7.64], [-4.77, -0.2, 7.86], [-11.94, 2.32, 8.12], [-7.16, -5.47, 9.02], [-7.16, -2.36, 10.51], [-4.78, -0.93, 11.32], [-11.94, 1.65, 11.58], [-7.16, -4.91, 11.82], [-4.78, -3.51, 12.66], [-4.78, -0.46, 14.2], [-11.94, 0.95, 15.03], [-14.33, 3.52, 15.27], [-4.78, -3.04, 15.51], [-7.16, -1.63, 16.34], [-11.94, 1.41, 17.89], [-14.33, 2.82, 18.72], [-11.94, 5.39, 18.96], [-7.16, -1.17, 19.2], [-14.33, 0.24, 20.03], [-14.33, 3.29, 21.58], [-11.94, 4.69, 22.41], [-7.21, -1.84, 22.6], [-14.33, 0.71, 22.81], [-11.94, 2.1, 23.66], [-11.99, 5.15, 25.29], [-7.25, -2.53, 25.95], [-14.27, -0.18, 26.1], [-12.14, 2.6, 26.52], [-7.16, -4.73, 27.87], [-7.16, 4.94, 7.28], [-9.55, 6.35, 7.64], [-7.16, 8.93, 7.86], [-7.16, 2.32, 8.12], [-9.55, 3.67, 9.02], [-9.55, 6.78, 10.51], [-7.16, 8.21, 11.32], [-7.16, 1.65, 11.58], [-9.55, 4.23, 11.82], [-7.16, 5.63, 12.66], [-7.16, 8.68, 14.2], [-7.16, 0.95, 15.03], [-9.55, 3.52, 15.27], [-7.16, 6.1, 15.51], [-2.39, -1.63, 16.34], [-7.16, 1.41, 17.89], [-9.55, 2.82, 18.72], [-7.16, 5.39, 18.96], [-2.39, -1.17, 19.2], [-9.55, 0.24, 20.03], [-9.55, 3.29, 21.58], [-7.16, 4.69, 22.41], [-9.51, 7.24, 22.68], [-9.55, 0.72, 22.95], [-7.14, 2.05, 23.77], [-7.08, 5.05, 25.27], [-9.44, 6.43, 26.27], [-9.87, 0.03, 27.15], [-6.93, 2.41, 26.66], [-9.43, 3.64, 26.9], [-14.33, -4.2, 7.28], [-16.71, -2.79, 7.64], [-14.33, -0.2, 7.86], [-2.39, 2.32, 8.12], [-4.77, 3.67, 9.02], [-16.71, -2.36, 10.51], [-14.33, -0.93, 11.32], [-2.39, 1.65, 11.58], [-4.78, 4.23, 11.82], [-14.33, -3.51, 12.66], [-14.33, -0.46, 14.2], [-2.39, 0.95, 15.03], [-4.78, 3.52, 15.27], [-14.33, -3.04, 15.51], [-16.72, -1.63, 16.34], [-2.39, 1.41, 17.89], [-4.78, 2.82, 18.72], [-14.33, -3.74, 18.96], [-16.72, -1.17, 19.2], [-4.78, 0.24, 20.03], [-4.78, 3.29, 21.58], [-14.33, -4.45, 22.41], [-16.75, -1.84, 22.57], [-4.78, 0.69, 22.79], [-2.43, 2.11, 23.64], [-14.43, -3.95, 25.26], [-16.84, -2.46, 25.89], [-4.68, -0.2, 26.07], [-2.66, 2.63, 26.46], [-4.87, 4.41, 27.81], [-9.55, -4.2, 7.28], [-11.94, -2.79, 7.64], [-9.55, -0.2, 7.86], [-9.55, -6.82, 8.12], [-11.94, -5.47, 9.02], [-11.94, -2.36, 10.51], [-9.55, -0.93, 11.32], [-16.72, 1.65, 11.58], [-11.94, -4.91, 11.82], [-9.55, -3.51, 12.66], [-9.55, -0.46, 14.2], [-16.72, 0.95, 15.03], [-11.94, -5.62, 15.27], [-9.55, -3.04, 15.51], [-11.94, -1.63, 16.34], [-16.72, 1.41, 17.89], [-11.94, -6.32, 18.72], [-9.55, -3.74, 18.96], [-11.94, -1.17, 19.2], [-11.94, -8.9, 20.03], [-11.94, -5.85, 21.58], [-9.55, -4.45, 22.41], [-11.9, -1.87, 22.7], [-11.96, -8.42, 22.95], [-9.55, -7.07, 23.77], [-9.52, -4.04, 25.28], [-11.88, -2.68, 26.22], [-0.24, 0.15, 26.66], [-9.4, -6.67, 26.69], [-11.94, -5.38, 26.89], [-10.18, -6.78, 48.74], [-4.69, -1.14, 48.44], [-7.74, 6.48, 47.38], [-8.5, -5.47, 48.03], [-5.45, -2.42, 47.17], [-11.25, -7.05, 47.17], [-2.99, 0.15, 48.04], [-14.17, 2.28, 47.14], [-12.5, 4.76, 47.13], [-7.31, -2.17, 46.65], [-18.62, 0.26, 46.49], [-13.09, -6.41, 46.77], [-9.97, -5.91, 46.08], [-9.41, 5.57, 45.91], [-12.67, 3.07, 45.98], [-6.63, 7.47, 45.95], [-15.21, 0.75, 45.68], [-4.11, -1.98, 45.71], [-2.84, 0.82, 45.25], [-8.55, 7.4, 44.89], [-7.23, -5.38, 44.74], [-13.07, 1.21, 44.75], [-11.62, 4.1, 44.33], [-12.58, -7.58, 44.09], [-9.2, -5.43, 44.13], [-3.26, -0.84, 44.17], [-6.15, -3.43, 44.04], [-17.67, -1.2, 44.0], [-11.25, -5.27, 43.53], [-16.43, 1.71, 43.56], [-5.08, -0.34, 43.33], [-10.36, 6.55, 42.94], [-1.94, -0.01, 42.72], [-13.35, 2.02, 42.51], [-16.62, -0.05, 42.52], [-10.57, 4.42, 42.52], [-7.87, 6.96, 42.53], [-8.61, -4.63, 42.31], [-5.48, -4.17, 41.96], [-11.06, 2.53, 41.84], [-12.78, -6.56, 41.52], [-18.35, 0.15, 41.4], [-15.22, 0.6, 41.05], [-4.04, -1.85, 40.83], [-1.34, 0.69, 40.85], [-7.21, -3.98, 40.84], [-10.49, -6.06, 40.86], [-9.96, 5.13, 40.64], [-8.77, 7.73, 40.33], [-3.26, 0.96, 40.16], [-14.45, 3.37, 39.86], [-8.97, -3.39, 39.71], [-6.13, -2.87, 39.41], [-17.76, -0.66, 39.21], [-8.63, 5.91, 39.2], [-14.68, 1.44, 39.19], [-11.48, 3.41, 39.17], [-12.3, -8.15, 38.99], [-11.07, -5.26, 38.65], [-16.63, 1.45, 38.48], [-3.32, -2.5, 38.24], [-8.88, 4.2, 38.07], [-7.66, 7.1, 37.74], [-8.48, -4.48, 37.55], [-5.28, -2.5, 37.53], [-11.33, -6.96, 37.52], [-2.21, -0.4, 37.51], [-13.82, 1.81, 37.31], [-7.4, -2.24, 37.0], [-12.66, 4.71, 36.87], [-13.11, -6.59, 36.56], [-18.35, 0.35, 36.39], [-10.0, -6.18, 36.08], [-9.47, 4.99, 35.87], [-12.74, 2.92, 35.88], [-6.69, 7.39, 35.87], [-15.93, 0.8, 35.89], [-4.73, -1.66, 35.67], [-1.6, -1.2, 35.32], [-7.17, 5.51, 35.2], [-8.9, -3.59, 34.88], [-14.47, 3.12, 34.76], [-11.34, 3.57, 34.41], [-12.1, -8.02, 34.19], [-9.39, -5.48, 34.21], [-3.33, -1.01, 34.2], [-6.61, -3.09, 34.21], [-17.99, -1.1, 34.01], [-16.84, 1.53, 33.75], [-11.31, -5.09, 33.61], [-10.74, 6.4, 33.19], [-5.12, -0.34, 33.13], [-2.37, 0.12, 32.71], [-13.82, 2.33, 32.67], [-16.77, -0.21, 32.49], [-10.72, 4.37, 32.59], [-7.59, 6.37, 32.65], [-8.38, -5.17, 32.38], [-7.13, -2.25, 31.93], [-12.76, 4.39, 31.91], [-18.63, 0.27, 31.69], [-16.69, -2.0, 31.49], [-15.63, 0.84, 31.06], [-4.27, -1.79, 30.99], [-1.36, 0.47, 30.81], [-7.4, -4.06, 30.93], [-10.73, -6.76, 29.87], [-10.15, 5.36, 30.78], [-3.37, 1.22, 30.34], [-1.98, -1.34, 30.09], [-9.21, -3.58, 29.92], [-14.53, 3.37, 29.57], [-6.27, -3.42, 29.27], [-16.85, -1.31, 28.71], [-8.76, 5.91, 29.37], [-14.52, 1.34, 29.53], [-11.6, 3.48, 29.45], [-12.49, -7.96, 29.09], [-14.82, -0.36, 28.52], [-9.27, 4.05, 28.78], [-13.76, -2.21, 48.74], [-8.27, 3.43, 48.44], [-4.16, 1.91, 47.38], [-12.08, -0.9, 48.03], [-9.03, 2.15, 47.17], [-14.83, -2.48, 47.17], [-6.57, 4.72, 48.04], [-10.59, -2.29, 47.14], [-8.92, 0.19, 47.13], [-10.89, 2.4, 46.65], [-15.03, -4.31, 46.49], [-16.67, -1.84, 46.77], [-13.55, -1.34, 46.08], [-5.83, 1.0, 45.91], [-9.08, -1.5, 45.98], [-3.05, 2.9, 45.95], [-11.63, -3.82, 45.68], [-7.69, 2.59, 45.71], [-6.42, 5.39, 45.25], [-4.96, 2.83, 44.89], [-10.81, -0.81, 44.74], [-9.49, -3.36, 44.75], [-8.04, -0.47, 44.33], [-16.17, -3.01, 44.09], [-12.78, -0.86, 44.13], [-6.84, 3.73, 44.17], [-9.74, 1.14, 44.04], [-14.08, -5.77, 44.0], [-14.83, -0.7, 43.53], [-12.85, -2.86, 43.56], [-8.66, 4.22, 43.33], [-6.78, 1.98, 42.94], [-5.52, 4.56, 42.72], [-9.77, -2.55, 42.51], [-13.04, -4.62, 42.52], [-6.98, -0.15, 42.52], [-4.29, 2.39, 42.53], [-12.2, -0.06, 42.31], [-9.06, 0.4, 41.96], [-7.47, -2.03, 41.84], [-16.37, -1.99, 41.52], [-14.77, -4.42, 41.4], [-11.64, -3.97, 41.05], [-7.62, 2.71, 40.83], [-4.92, 5.26, 40.85], [-10.79, 0.59, 40.84], [-14.08, -1.49, 40.86], [-6.38, 0.56, 40.64], [-5.18, 3.16, 40.33], [-6.84, 5.53, 40.16], [-10.87, -1.2, 39.86], [-12.55, 1.18, 39.71], [-9.71, 1.7, 39.41], [-14.17, -5.23, 39.21], [-5.05, 1.34, 39.2], [-11.1, -3.13, 39.19], [-7.9, -1.16, 39.17], [-15.88, -3.58, 38.99], [-14.65, -0.69, 38.65], [-13.05, -3.12, 38.48], [-6.91, 2.07, 38.24], [-5.3, -0.37, 38.07], [-4.08, 2.53, 37.74], [-12.06, 0.09, 37.55], [-8.86, 2.07, 37.53], [-14.91, -2.39, 37.52], [-5.79, 4.17, 37.51], [-10.24, -2.76, 37.31], [-10.98, 2.33, 37.0], [-9.07, 0.14, 36.87], [-16.7, -2.02, 36.56], [-14.77, -4.22, 36.39], [-13.58, -1.61, 36.08], [-5.89, 0.42, 35.87], [-9.16, -1.65, 35.88], [-3.1, 2.83, 35.87], [-12.34, -3.77, 35.89], [-8.31, 2.91, 35.67], [-5.18, 3.37, 35.32], [-3.59, 0.94, 35.2], [-12.48, 0.98, 34.88], [-10.89, -1.45, 34.76], [-7.76, -1.0, 34.41], [-15.68, -3.45, 34.19], [-12.98, -0.91, 34.21], [-6.91, 3.56, 34.2], [-10.19, 1.48, 34.21], [-14.37, -5.67, 34.01], [-13.29, -3.0, 33.68], [-14.85, -0.67, 33.4], [-7.08, 1.73, 33.36], [-8.73, 4.31, 33.21], [-5.94, 4.66, 32.68], [-10.21, -2.27, 32.67], [-13.05, -4.85, 32.58], [-7.18, -0.15, 32.56], [-4.04, 1.79, 32.7], [-12.02, -0.7, 32.34], [-10.56, 2.38, 31.88], [-9.2, -0.15, 31.98], [-14.97, -4.2, 31.69], [-13.03, -6.53, 31.45], [-12.17, -3.54, 31.08], [-8.34, 2.63, 30.44], [-4.95, 5.15, 30.87], [-10.88, 0.4, 30.81], [-14.03, -1.9, 31.17], [-6.43, 0.77, 30.76], [-7.01, 5.65, 30.17], [-5.1, 3.44, 29.63], [-12.69, 1.21, 30.21], [-11.02, -1.21, 29.56], [-9.82, 1.33, 29.38], [-14.07, -5.64, 29.42], [-5.12, 1.38, 29.44], [-11.05, -3.22, 29.42], [-7.14, -1.43, 28.76], [-16.08, -3.33, 29.09], [-11.85, -5.02, 28.8], [-5.15, -0.38, 28.49]], "largest_force_eV_per_A": 0.051}, "notes_on_the_results": {"warnings": ["In the slab of PbZrO₃, the elements' potentials have shifted from the bulk's by amounts that differ by 0.26 eV, and their mean places its edges.", "PbZrO₃'s bare levels, and so the dipole, are those of its partly filled plane, and may be far from a real surface's. So may the line-up, where the crystals hardly bond.", "The joined cell has rearranged, moving an atom of O in PbZrO₃ by 2.7 Å, and another search could end elsewhere."]}, "run_times": ["structure search with the learned potential PET-MAD and D3 (360 atoms): 1,731 s on 16 vCPUs (AMD EPYC).", "r²SCAN+rVV10 potentials and edges of a bulk crystal in our DFT code, 2 runs (5 to 40 atoms): 6 to 16 s each on 16 vCPUs (AMD EPYC, Intel Xeon).", "HSE06 band edges of a bulk crystal in our DFT code (5 atoms): 8 s on 16 vCPUs (AMD EPYC).", "HSE06 band edges of a bulk crystal in our DFT code (40 atoms): 50 s on 60 vCPUs (AMD EPYC).", "r²SCAN+rVV10 relaxation of a slab in our DFT code (360 atoms): 1,502 s on 60 vCPUs (AMD EPYC).", "r²SCAN+rVV10 single point of a slab in our DFT code (360 atoms): 391 s on 60 vCPUs (Intel Xeon).", "r²SCAN+rVV10 relaxation of a slab in our DFT code, 2 runs (120 to 240 atoms): 244 to 692 s each on 16 vCPUs (Intel Xeon).", "r²SCAN+rVV10 single point of a slab in our DFT code, 2 runs (120 to 240 atoms): 116 to 332 s each on 16 vCPUs (Intel Xeon)."]}